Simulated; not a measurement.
{"series": "Diffusion of Ti in place of Al, with one Al vacancy, along grain boundaries of RhAl (CsCl type)", "what_changes": "the boundary", "about": "These values are gathered from the members' own records, and the series may have further members that aren't given here. A pair of members is compared in the methods that have both. The methods disagree on it if two put it in opposite orders, each by more than any stated margin, and it's otherwise too close to tell if one is within that margin. Signs are counted likewise. A percentage is null where the mean size is within the margin. Agreement between methods doesn't show that they're right.", "quantities": [{"quantity": "migration barrier in the easiest direction, in eV", "methods_and_checks": ["r²SCAN forms and saddles in the DFT code, from a learned potential's search, with the other methods as single points on those structures, scaled to their own lattices. They're at 0 K, with one defect in a small periodic cell. Each migration barrier counts from the lowest state in its own cell, so a boundary that binds the mover can have a higher one than the crystal and still carry more. A migration barrier leaves out the cost of forming the defect. Antisites weren't sought beside a guest, while one of the host's own defects stands for any small group that was found with that atom less or more. Too few measurements could be compared to pass or fail our migration barriers in conducting compounds. The mean error of r²SCAN was 1.56 eV for 3 loosely measured activation energies of guests in films of TiN (205% of their size, with all of ours too high). Such measurements disagree widely, and a film may have open gaps between its grains."], "members": [{"member": "Σ3 (112)[1-10] symmetric tilt boundary", "r²SCAN": 2.27, "PBEsol": 2.23, "RPBE": 2.01}, {"member": "Σ5 (310)[001] symmetric tilt boundary", "r²SCAN": 1.88, "PBEsol": 1.83, "RPBE": 1.7}, {"member": "Σ3 (111)[1-10] symmetric tilt boundary", "r²SCAN": 2.62, "PBEsol": 2.73, "RPBE": 2.42}], "agreement": {"margin": 0.05, "all methods": {"on_each_member's_sign": {"agree": 3, "disagree": 0}, "on_each_pair's_order": {"agree": 3, "disagree": 0}}, "PBEsol against r²SCAN": {"on_each_member's_sign": {"agree": 3, "disagree": 0}, "on_each_pair's_order": {"agree": 3, "disagree": 0}, "mean_difference": 0.00667, "mean_absolute_difference_as_percent_of_the_mean_size": 3.0, "mean_absolute_difference_in_changes_between_members_as_percent_of_their_mean_size": 21.6}, "RPBE against r²SCAN": {"on_each_member's_sign": {"agree": 3, "disagree": 0}, "on_each_pair's_order": {"agree": 3, "disagree": 0}, "mean_difference": -0.213, "mean_absolute_difference_as_percent_of_the_mean_size": 9.5, "mean_absolute_difference_in_changes_between_members_as_percent_of_their_mean_size": 10.8}}}, {"quantity": "segregation energy of the lowest state, in eV (negative where it's bound)", "methods_and_checks": ["r²SCAN forms and saddles in the DFT code, from a learned potential's search, with the other methods as single points on those structures, scaled to their own lattices. They're at 0 K, with one defect in a small periodic cell. Each migration barrier counts from the lowest state in its own cell, so a boundary that binds the mover can have a higher one than the crystal and still carry more. A migration barrier leaves out the cost of forming the defect. Antisites weren't sought beside a guest, while one of the host's own defects stands for any small group that was found with that atom less or more. Too few measurements could be compared to pass or fail our migration barriers in conducting compounds. The mean error of r²SCAN was 1.56 eV for 3 loosely measured activation energies of guests in films of TiN (205% of their size, with all of ours too high). Such measurements disagree widely, and a film may have open gaps between its grains. "], "members": [{"member": "Σ3 (112)[1-10] symmetric tilt boundary", "r²SCAN": -0.04, "PBEsol": -0.02, "RPBE": 0.01}, {"member": "Σ5 (310)[001] symmetric tilt boundary", "r²SCAN": -0.82, "PBEsol": -0.81, "RPBE": -0.69}, {"member": "Σ3 (111)[1-10] symmetric tilt boundary", "r²SCAN": -1.03, "PBEsol": -1.23, "RPBE": -0.98}], "agreement": {"margin": 0.05, "all methods": {"on_each_member's_sign": {"agree": 2, "disagree": 0, "too_close_to_tell": 1}, "on_each_pair's_order": {"agree": 3, "disagree": 0}}, "PBEsol against r²SCAN": {"on_each_member's_sign": {"agree": 2, "disagree": 0, "too_close_to_tell": 1}, "on_each_pair's_order": {"agree": 3, "disagree": 0}, "mean_difference": -0.0567, "mean_absolute_difference_as_percent_of_the_mean_size": 12.2, "mean_absolute_difference_in_changes_between_members_as_percent_of_their_mean_size": 22.2}, "RPBE against r²SCAN": {"on_each_member's_sign": {"agree": 2, "disagree": 0, "too_close_to_tell": 1}, "on_each_pair's_order": {"agree": 3, "disagree": 0}, "mean_difference": 0.0767, "mean_absolute_difference_as_percent_of_the_mean_size": 12.2, "mean_absolute_difference_in_changes_between_members_as_percent_of_their_mean_size": 8.1}}}, {"quantity": "migration barrier in the easiest direction less the perfect crystal's, in eV", "methods_and_checks": ["r²SCAN forms and saddles in the DFT code, from a learned potential's search, with the other methods as single points on those structures, scaled to their own lattices. They're at 0 K, with one defect in a small periodic cell. Each migration barrier counts from the lowest state in its own cell, so a boundary that binds the mover can have a higher one than the crystal and still carry more. A migration barrier leaves out the cost of forming the defect. Antisites weren't sought beside a guest, while one of the host's own defects stands for any small group that was found with that atom less or more. Too few measurements could be compared to pass or fail our migration barriers in conducting compounds. The mean error of r²SCAN was 1.56 eV for 3 loosely measured activation energies of guests in films of TiN (205% of their size, with all of ours too high). Such measurements disagree widely, and a film may have open gaps between its grains."], "members": [{"member": "Σ3 (112)[1-10] symmetric tilt boundary", "r²SCAN": -0.63, "PBEsol": -0.61, "RPBE": -0.61}, {"member": "Σ5 (310)[001] symmetric tilt boundary", "r²SCAN": -1.02, "PBEsol": -1.01, "RPBE": -0.92}, {"member": "Σ3 (111)[1-10] symmetric tilt boundary", "r²SCAN": -0.28, "PBEsol": -0.11, "RPBE": -0.2}], "agreement": {"margin": 0.05, "all methods": {"on_each_member's_sign": {"agree": 3, "disagree": 0}, "on_each_pair's_order": {"agree": 3, "disagree": 0}}, "PBEsol against r²SCAN": {"on_each_member's_sign": {"agree": 3, "disagree": 0}, "on_each_pair's_order": {"agree": 3, "disagree": 0}, "mean_difference": 0.0667, "mean_absolute_difference_as_percent_of_the_mean_size": 10.4, "mean_absolute_difference_in_changes_between_members_as_percent_of_their_mean_size": 21.6}, "RPBE against r²SCAN": {"on_each_member's_sign": {"agree": 3, "disagree": 0}, "on_each_pair's_order": {"agree": 3, "disagree": 0}, "mean_difference": 0.0667, "mean_absolute_difference_as_percent_of_the_mean_size": 10.4, "mean_absolute_difference_in_changes_between_members_as_percent_of_their_mean_size": 10.8}}}, {"quantity": "activation energy of that mover's dilute flux in the easiest direction less the perfect crystal's, in eV (with the segregation energy counted)", "methods_and_checks": ["r²SCAN forms and saddles in the DFT code, from a learned potential's search, with the other methods as single points on those structures, scaled to their own lattices. They're at 0 K, with one defect in a small periodic cell. Each migration barrier counts from the lowest state in its own cell, so a boundary that binds the mover can have a higher one than the crystal and still carry more. A migration barrier leaves out the cost of forming the defect. Antisites weren't sought beside a guest, while one of the host's own defects stands for any small group that was found with that atom less or more. Too few measurements could be compared to pass or fail our migration barriers in conducting compounds. The mean error of r²SCAN was 1.56 eV for 3 loosely measured activation energies of guests in films of TiN (205% of their size, with all of ours too high). Such measurements disagree widely, and a film may have open gaps between its grains. "], "members": [{"member": "Σ3 (112)[1-10] symmetric tilt boundary", "r²SCAN": -0.68, "PBEsol": -0.63, "RPBE": -0.6}, {"member": "Σ5 (310)[001] symmetric tilt boundary", "r²SCAN": -1.84, "PBEsol": -1.82, "RPBE": -1.62}, {"member": "Σ3 (111)[1-10] symmetric tilt boundary", "r²SCAN": -1.31, "PBEsol": -1.34, "RPBE": -1.18}], "agreement": {"margin": 0.05, "all methods": {"on_each_member's_sign": {"agree": 3, "disagree": 0}, "on_each_pair's_order": {"agree": 3, "disagree": 0}}, "PBEsol against r²SCAN": {"on_each_member's_sign": {"agree": 3, "disagree": 0}, "on_each_pair's_order": {"agree": 3, "disagree": 0}, "mean_difference": 0.0133, "mean_absolute_difference_as_percent_of_the_mean_size": 2.6, "mean_absolute_difference_in_changes_between_members_as_percent_of_their_mean_size": 6.9}, "RPBE against r²SCAN": {"on_each_member's_sign": {"agree": 3, "disagree": 0}, "on_each_pair's_order": {"agree": 3, "disagree": 0}, "mean_difference": 0.143, "mean_absolute_difference_as_percent_of_the_mean_size": 11.2, "mean_absolute_difference_in_changes_between_members_as_percent_of_their_mean_size": 12.1}}}]}